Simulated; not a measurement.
{"title": "Ordered monolayers of R–PO(OH)₂ (R = 12,12,12-trifluorododecyl) on bare wurtzite ZnO(10-10)", "method": "Plane-wave PAW DFT in VASP 6.6.1, at 0 K with no vibrations. rev-vdW-DF2 relaxed the structures, and r²SCAN+rVV10, optB88-vdW and BEEF-vdW are single points on those. The three vdW-DFs use VASP's recommended PAW datasets at 500 eV, and r²SCAN+rVV10 harder ones at 600 eV. The single points have real-space projectors, a dipole correction and on a metal a finer mesh of k-points than the relaxations. Smearing is Gaussian, of 0.15 eV on a metal and otherwise 0.03, and energies are extrapolated to none. At each density, rigid molecules with extended chains were packed from random starts, the learned potential PET-MAD-S with D3 relaxed and varied the best of those, and DFT relaxed the lowest few. The free molecule is the lowest of up to four conformers, with its chain extended. A second search on the potential began from the lowest arrangements of the heads and their protons that it had found with ethyl tails.", "known_errors": "This kind of calculation missed our marks against measured monolayers, each of which was compared at its measured density, or else at the one with the lowest energy per molecule. For 33 layers the change of work function was off by 0.5 to 0.6 eV (69 to 87%, by the functional), mostly too negative, which is about as poor as guessing one value. Only 8 of those were measured from a clean face, and there rev-vdW-DF2 was off by 0.4 eV (56%). The tilts of 22 were off by 23° (109%), mostly too large. The thicknesses of 13 were off by 18%, and the densities of 18 by 19%, both mostly too small. The energies are unchecked. A second, harder search of 55 random layers found a packing over 0.1 eV lower for 3 of them, by up to 0.3 eV (16%). It moved their changes of work function, which depend strongly on the packing, by about 0.14 eV (12%) on average, and by up to 1.6 eV. Finer k-points moved 16 layers' energies by at most 0.02 eV (0.3% on average). The layer is a perfect crystal with at most three molecules in its cell, on a flat face. So small a cell can space the heads unevenly, which overstates a layer's crowding. A real layer has disordered chains, domains and pinholes, and may rebuild the face, as thiolates do on Cu, Ag and Au by binding adatoms. The search started from the stated form of the head, with acidic protons free to move, so another form may be lower. No barrier to forming the layer, or to its falling apart, was calculated. The energies leave out the entropy that a gas loses on binding, and any solvent, so they don't by themselves say which density forms. ", "face": {"name": "bare wurtzite ZnO(10-10)", "made": "The slab was cut from the bulk crystal, with 4 bilayers, of which the lowest 2 are held. Its back is bare and relaxed. It keeps the lattice constants of r²SCAN+rVV10, and was relaxed again in each layer's own cell."}, "molecule": {"formula": "C₁₂H₂₄F₃O₃P", "smiles": "OP(=O)(O)CCCCCCCCCCCC(F)(F)F", "R": "12,12,12-trifluorododecyl"}, "equation": "R–PO(OH)₂ → RPO₃H* + H*", "notation": "* marks what is on the face, and a negative energy is downhill from the clean face and the gas. The H* is on one of the face's anions. A tilt is from the face's normal, and the thickness runs from the clean face's highest atom to each molecule's highest, both other than H, and is averaged over the cell's molecules. The change of work function is that of the vacuum level over the face, against that under the slab. It leaves out band bending.", "layers": [{"molecules_per_nm²": 3.98, "area_per_molecule_Å²": 25.1, "molecules_in_the_cell": 2, "k_points": "2×3", "energy_of_the_equation_per_molecule_eV": {"rev-vdW-DF2": -3.81, "r²SCAN+rVV10": -4.11, "optB88-vdW": -4.39, "BEEF-vdW": -3.31}, "energy_per_area_in_rev-vdW-DF2_eV_per_nm²": -15.1, "change_of_work_function_eV": {"rev-vdW-DF2": 0.72, "r²SCAN+rVV10": 0.84, "optB88-vdW": 0.73, "BEEF-vdW": 0.89}, "tilt_of_each_tail_degrees": [43, 43], "thickness_Å": 15.3, "gauche_bonds_within_the_cell's_tails": 0, "each_molecule's_bonds_to_the_face_Å": ["O–Zn 2.00, O–Zn 2.05", "O–Zn 2.04, O–Zn 2.06"], "packings_relaxed_with_the_potential": 476, "DFT's_other_packings_above_it_eV_per_molecule": [0.01, 0.03, 0.08], "notes_on_the_results": {"doubts": ["Protons moved as it relaxed. In each cell the molecules have given 3 to the face, where by the equation they give 2. The values are of the relaxed structure."]}}, {"molecules_per_nm²": 2.98, "area_per_molecule_Å²": 33.5, "molecules_in_the_cell": 1, "k_points": "3×3", "energy_of_the_equation_per_molecule_eV": {"rev-vdW-DF2": -4.12, "r²SCAN+rVV10": -4.4, "optB88-vdW": -4.65, "BEEF-vdW": -3.78}, "energy_per_area_in_rev-vdW-DF2_eV_per_nm²": -12.3, "change_of_work_function_eV": {"rev-vdW-DF2": 0.09, "r²SCAN+rVV10": 0.18, "optB88-vdW": 0.09, "BEEF-vdW": 0.2}, "tilt_of_each_tail_degrees": [54], "thickness_Å": 13.1, "gauche_bonds_within_the_cell's_tails": 0, "each_molecule's_bonds_to_the_face_Å": ["O–Zn 1.92, O–Zn 1.98"], "packings_relaxed_with_the_potential": 240, "DFT's_other_packings_above_it_eV_per_molecule": [0.1, 0.15]}, {"molecules_per_nm²": 2.39, "area_per_molecule_Å²": 41.9, "molecules_in_the_cell": 2, "k_points": "2×2", "energy_of_the_equation_per_molecule_eV": {"rev-vdW-DF2": -4.09, "r²SCAN+rVV10": -4.39, "optB88-vdW": -4.6, "BEEF-vdW": -3.78}, "energy_per_area_in_rev-vdW-DF2_eV_per_nm²": -9.8, "change_of_work_function_eV": {"rev-vdW-DF2": 0.89, "r²SCAN+rVV10": 0.99, "optB88-vdW": 0.9, "BEEF-vdW": 1.01}, "tilt_of_each_tail_degrees": [64, 62], "thickness_Å": 11.6, "gauche_bonds_within_the_cell's_tails": 0, "each_molecule's_bonds_to_the_face_Å": ["O–Zn 1.92, O–Zn 1.96", "O–Zn 1.92, O–Zn 1.96"], "packings_relaxed_with_the_potential": 479, "DFT's_other_packings_above_it_eV_per_molecule": [0.07, 0.12], "notes_on_the_results": {"doubts": ["Protons moved as it relaxed. In each cell the molecules have given 3 to the face, where by the equation they give 2. The values are of the relaxed structure."]}}], "between_the_densities": {"molecules_per_nm²_with_the_lowest_energy_per_molecule": {"rev-vdW-DF2": 2.98, "r²SCAN+rVV10": 2.98, "optB88-vdW": 2.98, "BEEF-vdW": 2.39}, "one_density_is_within_0.05_eV_of_the_lowest_in_every_method": true, "energy_of_each_added_molecule_eV": {"from 2.39 to 2.98 per nm²": {"rev-vdW-DF2": -4.3, "r²SCAN+rVV10": -4.5, "optB88-vdW": -4.9, "BEEF-vdW": -3.8}, "from 2.98 to 3.98 per nm²": {"rev-vdW-DF2": -2.9, "r²SCAN+rVV10": -3.2, "optB88-vdW": -3.6, "BEEF-vdW": -1.9}}, "note": "An added molecule's energy is a small difference between two layers, which magnifies their errors several times."}, "structure_of_one_layer": {"molecules_per_nm²": 3.98, "cell_Å": [[-6.451, 5.196, 0.0], [-3.226, -5.196, 0.0], [0.0, 0.0, 48.0]], "atoms_Å": ["Zn -8.07 0.16 1.34 held", "O -4.84 1.97 1.00 held", "Zn -3.23 2.58 1.82 held", "O -6.46 -0.66 1.96 held", "Zn -6.45 5.18 3.88 held", "O -6.45 1.94 3.77 held", "Zn -4.84 2.56 4.68 held", "O -8.06 -0.67 4.76 held", "Zn -8.06 -0.03 6.64", "O -4.84 1.96 6.60", "Zn -6.47 2.53 7.61", "O -6.45 4.53 7.57", "Zn -6.50 -0.01 9.51", "O -6.50 1.94 9.49", "Zn -4.87 2.45 10.52", "O -8.10 -0.73 10.47", "Zn -4.84 0.16 1.34 held", "O -4.84 -3.22 1.00 held", "Zn -3.23 -2.62 1.82 held", "O -3.23 -0.66 1.96 held", "Zn -6.45 -0.02 3.88 held", "O -3.22 1.94 3.77 held", "Zn -4.84 -2.64 4.68 held", "O -4.84 -0.67 4.76 held", "Zn -4.86 -0.03 6.64", "O -4.83 -3.23 6.61", "Zn -3.23 2.55 7.59", "O -6.46 -0.65 7.64", "Zn -3.25 -0.01 9.42", "O -3.22 1.97 9.49", "Zn -4.80 -2.74 10.54", "O -4.85 -0.73 10.43", "Zn -1.62 0.16 1.34 held", "O -8.07 1.97 1.00 held", "Zn -6.45 2.58 1.82 held", "O -6.46 4.54 1.96 held", "Zn -3.23 -0.02 3.88 held", "O -3.22 -3.26 3.77 held", "Zn -8.06 2.56 4.68 held", "O -1.61 -0.67 4.76 held", "Zn -1.61 -0.02 6.64", "O -8.06 1.95 6.59", "Zn -3.21 -2.65 7.61", "O -3.24 -0.65 7.58", "Zn -6.43 5.21 9.40", "O -3.15 -3.23 9.49", "Zn -1.60 -2.59 10.75", "O -1.61 -0.62 10.34", "O -4.80 -3.97 12.12", "P -3.47 -3.65 12.87", "O -2.48 -4.84 12.73", "O -2.93 -2.33 12.29", "C -3.86 -3.44 14.62", "C -4.58 -2.12 14.95", "C -5.04 -2.08 16.40", "C -5.67 -0.75 16.81", "C -6.18 -0.75 18.26", "C -6.83 0.56 18.69", "C -7.36 0.53 20.12", "C -8.00 1.84 20.57", "C -8.55 1.77 22.00", "C -9.21 3.07 22.46", "C -9.78 2.95 23.88", "C -10.38 4.22 24.40", "F -11.03 4.04 25.59", "F -9.45 5.21 24.61", "F -11.31 4.76 23.53", "H -4.74 -0.23 11.30", "H -2.92 -3.52 15.20", "H -4.49 -4.31 14.90", "H -3.89 -1.28 14.73", "H -5.44 -1.99 14.28", "H -5.77 -2.90 16.58", "H -4.18 -2.29 17.07", "H -6.50 -0.51 16.12", "H -4.93 0.06 16.69", "H -5.35 -0.98 18.94", "H -6.91 -1.58 18.38", "H -6.10 1.38 18.58", "H -7.67 0.80 18.00", "H -6.53 0.28 20.81", "H -8.10 -0.29 20.22", "H -8.82 2.11 19.88", "H -7.26 2.66 20.50", "H -7.74 1.51 22.70", "H -9.29 0.95 22.06", "H -8.47 3.89 22.43", "H -10.02 3.35 21.76", "H -9.00 2.65 24.59", "H -10.57 2.18 23.92", "O -4.52 1.25 12.17", "P -5.75 1.65 13.02", "O -6.61 2.61 12.20", "O -6.53 0.34 13.43", "C -5.30 2.48 14.55", "C -6.58 2.86 15.31", "C -6.36 3.75 16.53", "C -7.68 4.09 17.21", "C -7.55 5.04 18.39", "C -8.89 5.41 19.02", "C -8.77 6.34 20.22", "C -10.11 6.72 20.84", "C -9.95 7.60 22.09", "C -11.27 7.98 22.75", "C -11.04 8.72 24.07", "C -12.32 9.06 24.79", "F -12.10 9.75 25.95", "F -13.15 9.85 24.02", "F -13.05 7.95 25.11", "H -7.57 0.38 13.22", "H -4.72 3.37 14.28", "H -4.64 1.81 15.14", "H -7.26 3.37 14.61", "H -7.09 1.93 15.63", "H -5.68 3.25 17.25", "H -5.84 4.68 16.22", "H -8.17 3.16 17.54", "H -8.37 4.54 16.46", "H -7.03 5.97 18.07", "H -6.90 4.58 19.16", "H -9.54 5.88 18.25", "H -9.42 4.48 19.33", "H -8.22 7.25 19.92", "H -8.14 5.85 21.00", "H -10.67 5.81 21.11", "H -10.73 7.25 20.09", "H -9.38 8.51 21.82", "H -9.33 7.05 22.82", "H -11.86 8.62 22.06", "H -11.86 7.07 22.94", "H -10.50 9.66 23.92", "H -10.44 8.10 24.76", "H -1.61 -0.10 11.21", "H -8.36 -0.35 11.38"]}, "run_times": ["rev-vdW-DF2 relaxation of a molecule in VASP, with the learned potential PET-MAD-S choosing the steps, 4 runs (43 atoms): 434 to 1,027 s each on 32 vCPUs (AMD EPYC).", "single points of a molecule in VASP, in rev-vdW-DF2, optB88-vdW, BEEF-vdW (43 atoms): 532 s on 32 vCPUs (AMD EPYC).", "single points of a molecule in VASP, in r²SCAN+rVV10 (43 atoms): 418 s on 32 vCPUs (AMD EPYC).", "search over packings with the learned potential PET-MAD-S and D3, 20 runs (74 to 166 atoms): 765 to 3,145 s each on 32 vCPUs (AMD EPYC, Intel Xeon).", "rev-vdW-DF2 relaxation in VASP, with the learned potential PET-MAD-S choosing the steps, 13 runs (75 to 166 atoms): 694 to 3,317 s each on 32 vCPUs (AMD EPYC, Intel Xeon).", "rev-vdW-DF2 relaxation in VASP, with the learned potential PET-MAD-S choosing the steps, 6 runs (32 to 48 atoms): 388 to 1,001 s each on 16 vCPUs (AMD EPYC).", "single points in VASP, in rev-vdW-DF2, optB88-vdW, BEEF-vdW, 4 runs (75 to 166 atoms): 1,691 to 4,917 s each on 32 vCPUs (AMD EPYC, Intel Xeon).", "single points in VASP, in r²SCAN+rVV10, 6 runs (32 to 166 atoms): 757 to 3,911 s each on 32 vCPUs (AMD EPYC, Intel Xeon).", "single points in VASP, in rev-vdW-DF2, with spin, 3 runs (75 to 166 atoms): 493 to 1,901 s each on 32 vCPUs (AMD EPYC, Intel Xeon).", "single points in VASP, in rev-vdW-DF2, optB88-vdW, BEEF-vdW, 2 runs (32 to 48 atoms): 1,500 to 1,609 s each on 16 vCPUs (AMD EPYC).", "search over packings with the learned potential PET-MAD-S and D3, 10 runs (45 to 75 atoms): 221 to 720 s each on 16 vCPUs (AMD EPYC, Intel Xeon)."]}